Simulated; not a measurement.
{"property": "nucleation of a metal on a surface: a small cluster, flat against heaped", "metal": "Sn", "atoms": 6, "substrate": "bare TiC(100)", "series": ["Sn clusters on bare TiC(100), by the number of atoms", "Clusters of 6 atoms on bare TiC(100), by the metal", "Clusters of 6 Sn atoms, by the substrate"], "slab": "The slab was cut from the bulk crystal, with 4 atomic layers. The lowest 2 are held at the bulk's places. Its cell has 104 atoms. ", "method": "Plane-wave PAW DFT, with a dipole correction, a 3×3 k-mesh and 0.15 eV of Gaussian smearing, from which the energies are extrapolated to none. r²SCAN+rVV10 (cutoff 450 eV) chose the structures. RPBE (420 eV) and PBEsol (420 eV) relaxed those again wherever they give a value, with no wider search. All are on r²SCAN+rVV10's lattice. In the DFT code each final energy had a search for lower electronic states with collinear spins, which doesn't try every magnetic order. There is no spin–orbit, zero-point or thermal term, and no vibrations were calculated. The free atom is in each method's lowest state, which needn't be the real atom's.", "search": "The learned potentials PET-MAD-S v1.6.0 and PET-OMat-S v1.0.0 (with D3) and a third one relaxed 490 random, grown and altered starts, and any that split or came within 4.3 Å of its periodic image was dropped. r²SCAN+rVV10 at 450 eV on a 2×2 k-mesh shifted off Γ began to relax 18 of their low structures, and went on with 6, of which 4 had the full settings. A potential also chose some of the relaxations' steps, but every structure here ends on DFT's own forces (at most 0.06 eV/Å, or 0.08 in the other relaxed methods).", "definitions": "A cluster is heaped if an atom sits on top of others, or stands over 1.2 Å above one and clearly further from the slab, so an upright one counts. Any other is called flat, and can be tilted, puckered or even three-dimensional. Either may be a saddle. One under which a bond of the slab has parted counts apart, as reacted. Reactions, alloying and defects weren't searched for. But for their difference, the energies are of the lower of flat and heaped, and a positive binding is a gain.", "known_errors": "This method missed our own marks against measurements. In r²SCAN+rVV10, dimers' binding on metals had a median error of 47% (0.09 eV; always guessing the measured median gives 34%), too strong in 6 of 14, with the right sign in 10 of 11 changes over 0.1 eV. Lone atoms' binding, nearly all on metals, had a median error of 26% (0.53 eV; always guessing the measured median gives 15%), too strong in 21 of 26, with the right sign in 48 of 62 changes over 0.1 eV. Whether the flat cluster of six is the lower gave the observed wetting in 50 of 59 pairs, and wrongly said 'wets' in 9 and 'does not wet' in 0, while guessing that metals alone are wetted gets 50. No nitride, silica or passivated face was among these. A search of twice the effort from another seed, on 25 random pairs of this sort, ended over 0.1 eV lower for 8 of 129 structures and as much higher for 1 (by at most 1.2 eV, or 11% of that one's binding against free atoms). It found 6 forms that the first hadn't, and missed 3. With a denser mesh (and a metal one layer thicker) or a wider sheet, the binding per atom of 12 clusters of four against free atoms moved by at most 0.09 eV (2%). Heaped less flat moved by at most 0.11 eV (10% of its mean size), but for one case whose new search missed the lowest heap, by 2.0 eV.", "doubts": ["Some of these results are doubtful; see the notes after them."], "energies_eV": {"heaped less flat, for the whole cluster (positive if flat is lower)": {"r²SCAN+rVV10": 1.01, "RPBE": 0.75, "PBEsol": 0.98}, "binding per atom, against lone adatoms": {"r²SCAN+rVV10": 0.96, "RPBE": 0.85, "PBEsol": 0.93}, "binding of the last atom, against a lone adatom": {"r²SCAN+rVV10": 0.89, "RPBE": 0.76, "PBEsol": 0.88}, "binding per atom, against free atoms": {"r²SCAN+rVV10": 3.82, "RPBE": 3.0, "PBEsol": 3.98}, "binding against two clusters, of 4 and 2 atoms": {"r²SCAN+rVV10": 0.38, "RPBE": 0.34, "PBEsol": 0.46}, "binding against two clusters, of 3 and 3 atoms": {"r²SCAN+rVV10": 0.62, "RPBE": 0.47, "PBEsol": 0.67}}, "agreement_on_the_sign": {"heaped less flat, for the whole cluster (positive if flat is lower)": "all 3 methods agree", "binding per atom, against lone adatoms": "all 3 methods agree"}, "structures_in_r²SCAN+rVV10": {"surface_cell_ang": [[11.02, 0.0], [0.0, 11.02]], "flat": {"shape": "planar", "raised_atoms": 0, "distances_between_neighbours_ang": [2.93, 3.05, 3.08, 3.08, 3.1, 3.16], "each_atom's_nearest_in_the_slab_ang": ["C 2.22", "C 2.26", "C 2.25", "C 2.25", "C 2.22", "C 2.24"], "heights_over_the_clean_slab's_highest_atom_but_H_ang": [2.18, 2.25, 2.25, 2.21, 2.22, 2.24], "largest_move_of_a_slab_atom_but_H_ang": 0.05, "bader_charge_e": 1.19, "atoms'_Hirshfeld_moments_muB": [0.0, 0.0, 0.0, 0.0, 0.0, 0.0], "moment_of_the_cell_muB": 0.0, "work_function_eV": 4.37, "binding_within_the_cluster_lifted_off_and_frozen_eV": 10.64, "binding_of_that_frozen_cluster_to_the_slab_eV": 12.3, "distance_to_its_periodic_image_ang": 6.0, "atoms_from_its_middle_ang": ["Sn 2.33 1.62 -0.05", "Sn 0.64 -0.95 0.02", "Sn -2.01 0.67 0.02", "Sn -3.74 -1.87 -0.01", "Sn 3.97 4.05 0.00", "Sn -1.19 -3.53 0.01"], "nearest_slab_atoms_ang": ["C 2.26 1.55 -2.26", "C 3.96 4.10 -2.22", "C -1.13 -3.54 -2.22", "C -3.69 -1.85 -2.26", "C -1.98 0.72 -2.23", "C 0.59 -0.99 -2.23", "Ti 4.42 1.95 -2.33", "Ti 1.80 3.70 -2.32", "Ti -5.81 -2.27 -2.33", "Ti 2.72 -0.59 -2.33", "Ti -1.56 -1.42 -2.33", "Ti -3.28 -3.99 -2.34", "Ti 6.09 4.51 -2.34", "Ti -4.12 0.29 -2.34", "Ti 0.14 1.16 -2.33", "Ti -0.71 -5.67 -2.34", "Ti 3.53 6.23 -2.33", "Ti -2.41 2.85 -2.33", "Ti 1.02 -3.13 -2.33"]}, "heaped": {"shape": "three-dimensional", "raised_atoms": 1, "distances_between_neighbours_ang": [2.9, 2.91, 2.97, 2.99, 3.04, 3.05, 3.22, 3.74, 3.77], "each_atom's_nearest_in_the_slab_ang": ["C 2.28", "C 2.26", "C 2.24", "C 2.29", "Ti 3.90", "C 2.24"], "heights_over_the_clean_slab's_highest_atom_but_H_ang": [2.23, 2.23, 2.21, 2.27, 3.87, 2.23], "largest_move_of_a_slab_atom_but_H_ang": 0.08, "bader_charge_e": 0.93, "atoms'_Hirshfeld_moments_muB": [0.0, 0.0, 0.0, 0.0, 0.0, 0.0], "moment_of_the_cell_muB": 0.0, "work_function_eV": 4.39, "binding_within_the_cluster_lifted_off_and_frozen_eV": 12.3, "binding_of_that_frozen_cluster_to_the_slab_eV": 9.63, "distance_to_its_periodic_image_ang": 6.0, "atoms_from_its_middle_ang": ["Sn -3.01 0.44 -0.27", "Sn -1.28 2.94 -0.28", "Sn 0.02 -1.75 -0.30", "Sn 2.06 0.75 -0.23", "Sn -0.44 0.59 1.37", "Sn 2.65 -2.97 -0.28"], "nearest_slab_atoms_ang": ["C -0.07 -1.50 -2.52", "C 2.49 -3.20 -2.50", "C -0.90 2.75 -2.50", "C -2.61 0.19 -2.51", "C 1.65 1.04 -2.47", "Ti -4.75 -0.24 -2.62", "Ti -3.08 2.36 -2.61", "Ti 0.35 -3.66 -2.61", "Ti 2.09 -1.08 -2.64", "Ti 3.78 1.48 -2.61", "Ti -1.34 4.89 -2.62", "Ti 4.64 -2.78 -2.63", "Ti -2.21 -1.95 -2.61", "Ti -0.49 0.63 -2.54", "Ti 2.92 -5.34 -2.61"]}}, "lone_adatom": {"binding_against_the_free_atom_eV": {"r²SCAN+rVV10": 2.86, "RPBE": 2.16, "PBEsol": 3.05}, "in_r²SCAN+rVV10": {"each_atom's_nearest_in_the_slab_ang": ["C 2.46, C 2.46, Ti 2.76, Ti 2.76"], "heights_over_the_clean_slab's_highest_atom_but_H_ang": [2.09], "largest_move_of_a_slab_atom_but_H_ang": 0.15, "bader_charge_e": 0.39, "atoms'_Hirshfeld_moments_muB": [0.3], "moment_of_the_cell_muB": 0.6, "work_function_eV": 4.38}}, "free_atom's_unpaired_electrons": {"r²SCAN+rVV10": 2.0, "RPBE": 2.0, "PBEsol": 2.0}, "clean_slab_in_r²SCAN+rVV10": {"work_function_eV": 4.5}, "other_runs": "Those of the lone adatom, the clean slab and the other references are in this pair's record of two atoms, and each smaller cluster's in its own.", "notes_on_the_results": {"doubts": ["With 5 and 6 Sn a learned potential gave a lower structure that came too near its periodic image, such as an endless chain, so a larger cell may hold a lower and longer shape.", "The program questioned the state or energy of the free atom in PBEsol (fractionally_occupied_shell)."]}, "run_times": ["relaxations with a learned potential, and not DFT, 5 runs (110 atoms): 1 to 21 s each on one shared H100.", "search for a cluster's structures on the learned potential PET-MAD-S v1.6.0 (110 atoms): 483 s on 8 vCPUs (AMD EPYC).", "search for a cluster's structures on the learned potential PET-OMat-S v1.0.0 (110 atoms): 236 s on 8 vCPUs (Intel Xeon).", "r²SCAN+rVV10 points of a first look at a cluster, in the DFT code, 6 runs (110 atoms): 10 to 20 s each on one H100.", "r²SCAN+rVV10 points of a first look at a cluster (first steps chosen on PET-OMat-S v1.0.0, corrected to them), in the DFT code, 6 runs (110 atoms): 16 to 22 s each on one H100.", "r²SCAN+rVV10 points of a first look at a cluster (first steps chosen on PET-MAD-S v1.6.0, corrected to them), in the DFT code, 6 runs (110 atoms): 19 to 25 s each on one H100.", "r²SCAN+rVV10 points that relax a cluster (first steps chosen on PET-OMat-S v1.0.0, corrected to them), in the DFT code (110 atoms): 24 s on one H100.", "r²SCAN+rVV10 points that relax a cluster, with the search for lower states (first steps chosen on PET-MAD-S v1.6.0, corrected to them), in the DFT code, 2 runs (110 atoms): 40 s each on one H100.", "r²SCAN+rVV10 points that relax a cluster, with the search for lower states (first steps chosen on PET-OMat-S v1.0.0, corrected to them), in the DFT code, 2 runs (110 atoms): 37 to 39 s each on one H100.", "RPBE points that relax a cluster, with the search for lower states (first steps chosen on PET-MAD-S v1.6.0, corrected to them), in the DFT code (110 atoms): 30 s on one H100.", "PBEsol points that relax a cluster, with the search for lower states (first steps chosen on PET-MAD-S v1.6.0, corrected to them), in the DFT code (110 atoms): 27 s on one H100.", "r²SCAN+rVV10 single points of a cluster lifted off its slab, with the search for lower states, in the DFT code, 2 runs (6 atoms): 13 to 18 s each on one H100.", "RPBE points that relax a cluster, with the search for lower states (first steps chosen on PET-OMat-S v1.0.0, corrected to them), in the DFT code (110 atoms): 32 s on one H100.", "PBEsol points that relax a cluster, with the search for lower states (first steps chosen on PET-OMat-S v1.0.0, corrected to them), in the DFT code (110 atoms): 28 s on one H100."]}